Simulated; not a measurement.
{"material": "R-3m Bi₄Se₃(0001) on P2₁/m ZrS₃(001)", "family": "metals on semiconductors and insulators", "design": {"substrate": "ZrS3", "film": "Bi4Se3", "fit": 1}, "method": "One abrupt interface between two stoichiometric slabs in vacuum, at 0 K, with the film strained to the substrate. Indices are on the axes of each space group's standard setting. Each crystal was relaxed beforehand in r²SCAN+rVV10 in VASP. The learned potential PET-MAD ranked its faces and endings, and with D3 chose the arrangement, and but for magnetic metals and some other magnets set the film's thinning and inner displacements and each slab's far face, which DFT holds as they are. r²SCAN+rVV10 in our DFT code (PAW, 480 eV, dipole correction) relaxed up to 6 Å on each side of the interface, and the same atoms of each slab alone, for up to three pairs of endings. The values are those of the pair with the highest work of separation less the cost of its two cuts, which is the potential's less what the bare slabs gain in DFT. Band edges are those of the unstrained bulk crystals in HSE06, plus any spin–orbit shift from r²SCAN in VASP, lined up by the atoms' potentials in each slab's middle, and followed to the interface along any field there.", "check_against_measurements": {"summary": "The barriers were compared with published measurements on 249 pairs, whatever face was measured and with a pair's two barriers related by its measured gap, and were 0.45 eV off for electrons and 0.53 for holes (root mean square), with the largest misses on wide gaps. Their differences between two substrates under one metal beat predicting none, though for electrons only narrowly without the gaps of over 5 eV, but those between two metals on one substrate didn't: they were 0.44 eV off against 0.38, though 70% of those measured at 0.2 eV or more had the right sign. The works were compared with those of 62 pairs, mostly from liquid drops on ceramics or glass and then raised by 28% (the median by which the solid metals' calculated surface energies exceed their liquids' measured surface tensions), and were 0.76 J/m² too high on average, most of all on nitrides, SiC and diamond, and their differences were worse than predicting none (1.04 against 0.54 J/m²). The dipole is unchecked. Where two metals' barriers were calculated to differ by 0.65 eV or more, the measured difference was typically a third of that, so a ranking of metals is the calculation's, and may not hold in real contacts. The 25 electron barriers that were calculated at 0.6 eV or less, with 1.5 eV or more for holes, were 0.5 eV too low on average. About a fifth of the library was added after this comparison: most of its magnets, ordered alloys and semimetals, every crystal of over 24 atoms, and those with Pr, Nd or a noble gas. Eleven electron barriers with those metals, seven of them Cr's, were then 0.77 eV off, or 0.43 without Cr on BN, which was 2.2 eV too low. Three more were stopped unfinished.", "properties": {"electron barrier": {"bar": "missed, with an error in a change of substrate of 0.63 eV, against a bar of 0.40 and 1.31 for predicting no change", "least_change_taken_as_resolved": "0.65 eV"}, "hole barrier": {"bar": "missed, with an error in a change of substrate of 0.80 eV, against a bar of 0.40 and 1.71 for predicting no change", "least_change_taken_as_resolved": "0.8 eV"}}, "failed": {"a barrier's change between two metals on one substrate": "an error of 0.44 eV, against a bar of 0.40 and 0.38 for predicting no change", "work of separation": "an error in a change of 1.04 J/m², against a bar of 0.45 and 0.54 for predicting no change"}}, "known_limit": "Against measurements of liquid metals on crystals with a gap, this method's works of separation did worse than predicting no change. They are those of ideal, clean faces, and can be many times the measured ones, above all on diamond, SiC and nitrides.", "warnings": ["Nothing tests how far the two crystals would react in time, or whether this interface could be grown. Other faces, endings or oxygen contents can give very different values."], "caution": "Some of these results are doubtful; see the notes after them.", "substrate": {"formula": "ZrS3", "space_group": "P2_1/m", "lattice_lengths_A": [5.143, 3.637, 9.022], "face": "(001)", "cells_in_the_ending": 1, "outer_planes_before_relaxing": "S₂, Zr at 1.6 Å, S at 2.5 Å", "on_the_relaxed_bare_face": "each element's outermost atom lies at a depth of 0.0 Å for S and 1.6 Å for Zr", "hse06_gap_eV": 1.97, "r2scan_rvv10_gap_without_spin_orbit_coupling_eV": 1.43, "spin_orbit_coupling_included": true, "bare_ionisation_energy_eV": 6.61, "bare_electron_affinity_eV": 4.64}, "film": {"formula": "Bi4Se3", "space_group": "R-3m", "lattice_lengths_A": [4.275, 4.275, 40.73], "face": "(0001)", "cells_in_the_ending": 1, "outer_planes_before_relaxing": "Bi, Bi at 1.7 Å", "on_the_relaxed_bare_face": "each element's outermost atom lies at a depth of 0.0 Å for Bi and 4.5 Å for Se", "note": "The lattice lengths are the unstrained crystal's, and the bare levels the strained film's.", "bare_work_function_eV": 4.18}, "fit": "5 cells of Bi₄Se₃(0001) on 4 of ZrS₃(001), with [10-10] along [010], in 74.8 Å² and 131 atoms; the film is strained by −1.8% and −3.8% in the plane and +4.9% along its normal", "values": {"electron_barrier_eV": 0.14, "hole_barrier_eV": 1.83, "work_of_separation_J_per_m2": 0.34, "shortest_distance_across_A": 3.71, "interface_dipole_eV": -0.6}, "standard_errors": {"electron_barrier_eV": 0.2, "hole_barrier_eV": 0.2, "interface_dipole_eV": 0.2}, "definitions": {"electron_barrier_eV": "The substrate's conduction edge less the Fermi level.", "hole_barrier_eV": "The Fermi level less the substrate's valence edge.", "work_of_separation_J_per_m2": "The energy to part the interface into two relaxed slabs, with the film still strained.", "shortest_distance_across_A": "The shortest distance between an atom of the substrate and one of the film.", "interface_dipole_eV": "How far joining raises the film's levels against the substrate's, from where a common vacuum level puts them.", "standard_errors": "Rough allowances for tied endings, a field in a slab, charge in r²SCAN's bands or a semimetal's gap on the k-mesh. They aren't statistical, and leave out the method's own error."}, "search": ["the learned potential PET-MAD, with D3's dispersion, relaxed 32 placings of 2 pairs of endings, and has a work of separation of 0.36 J/m² for this one", "ZrS₃ ends, before relaxing and in one cell of its face, in S₂, Zr at 1.6 Å, S at 2.5 Å", "Bi₄Se₃ ends, before relaxing and in one cell of its face, in Bi, Bi at 1.7 Å"], "other_endings": ["in the same DFT with Bi₄Se₃ ending in Se, Bi at 1.5 Å, which ranks 0.05 J/m² behind: electron barrier 0.21 eV, hole barrier 1.76 eV, dipole −0.22 eV and work of separation 0.29 J/m², with a bare work function of 4.63 eV for Bi₄Se₃ and Se–S nearest across (its joined cell's furthest atom, of Se, moved 0.05 Å; less sure, for charge in r²SCAN's own bands)"], "bonding": "shortest distance across 3.71 Å (Bi–S, the film's atom first); contacts within 1.17 times their covalent radii and 0.7 Å of both atoms' shortest: none", "structure": {"cell_A": [[-7.273, 0.0, 0.0], [-3.637, -10.286, 0.0], [0.0, 0.0, 51.84]], "symbols": "S S Zr S S Zr S S S S Zr S S Zr S S S S Zr S S Zr S S S S Zr S S Zr S S S S Zr S S Zr S S S S Zr S S Zr S S S S Zr S S Zr S S S S Zr S S Zr S S S S Zr S S Zr S S S S Zr S S Zr S S S S Zr S S Zr S S S S Zr S S Zr S S Se Bi Se Bi Se Bi Bi Se Bi Se Bi Se Bi Bi Se Bi Se Bi Se Bi Bi Se Bi Se Bi Se Bi Bi Se Bi Se Bi Se Bi Bi", "substrate_atoms": 96, "positions_from_the_learned_potential_A": [[-6.36, -0.09, 6.67], [-6.37, -3.16, 6.68], [-4.55, -4.2, 8.25], [-4.55, -1.62, 9.16], [-6.37, -4.2, 10.11], [-6.36, -1.63, 11.02], [-4.55, -2.67, 12.58], [-4.55, -0.61, 12.6], [-6.36, -4.06, 15.62], [-6.36, -1.99, 15.64], [-4.55, -3.03, 17.2], [-4.55, -0.46, 18.1], [-6.36, -3.04, 19.07], [-6.36, -0.46, 19.97], [-4.55, -1.5, 21.53], [-4.55, -4.58, 21.55], [-6.36, -2.89, 24.57], [-6.36, -0.83, 24.59], [-4.55, -1.87, 26.15], [-4.54, -4.44, 27.06], [-6.36, -1.87, 28.02], [-6.36, -4.44, 28.91], [-4.54, -0.33, 30.5], [-4.55, -3.41, 30.5], [-2.73, -0.09, 6.67], [-2.73, -3.16, 6.68], [-8.18, -4.2, 8.25], [-0.91, -1.62, 9.16], [-2.73, -4.2, 10.11], [-2.73, -1.63, 11.02], [-8.18, -2.67, 12.58], [-0.91, -0.61, 12.6], [-2.73, -4.06, 15.62], [-2.73, -1.99, 15.64], [-8.18, -3.03, 17.2], [-0.91, -0.46, 18.1], [-2.73, -3.04, 19.07], [-2.73, -0.46, 19.97], [-0.91, -1.5, 21.53], [-8.18, -4.58, 21.55], [-2.73, -2.89, 24.57], [-2.73, -0.83, 24.59], [-0.91, -1.87, 26.15], [-8.18, -4.44, 27.06], [-2.73, -1.87, 28.02], [-2.72, -4.44, 28.91], [-0.91, -0.33, 30.5], [-8.17, -3.4, 30.49], [-6.36, -5.23, 6.67], [-6.37, -8.31, 6.68], [-4.55, -9.34, 8.25], [-4.55, -6.77, 9.16], [-6.37, -9.34, 10.11], [-6.36, -6.77, 11.02], [-4.55, -7.81, 12.58], [-4.55, -5.75, 12.6], [-6.36, -9.2, 15.62], [-6.36, -7.14, 15.64], [-4.55, -8.18, 17.2], [-4.55, -5.6, 18.1], [-6.36, -8.18, 19.07], [-6.36, -5.61, 19.97], [-4.55, -6.65, 21.53], [-4.55, -9.73, 21.55], [-6.36, -8.03, 24.57], [-6.36, -5.97, 24.59], [-4.55, -7.01, 26.15], [-4.54, -9.58, 27.06], [-6.36, -7.01, 28.02], [-6.36, -9.58, 28.91], [-4.54, -5.48, 30.49], [-4.54, -8.55, 30.5], [-2.73, -5.23, 6.67], [-10.01, -8.31, 6.68], [-8.18, -9.34, 8.25], [-8.18, -6.77, 9.16], [-10.0, -9.34, 10.11], [-2.73, -6.77, 11.02], [-8.18, -7.81, 12.58], [-8.18, -5.75, 12.6], [-10.0, -9.2, 15.62], [-2.73, -7.14, 15.64], [-8.18, -8.18, 17.2], [-8.18, -5.6, 18.1], [-10.0, -8.18, 19.07], [-2.73, -5.61, 19.97], [-8.18, -6.65, 21.53], [-8.18, -9.73, 21.55], [-10.0, -8.03, 24.57], [-2.73, -5.97, 24.59], [-8.18, -7.01, 26.15], [-8.18, -9.58, 27.06], [-2.72, -7.01, 28.02], [-10.0, -9.58, 28.91], [-8.19, -5.47, 30.5], [-8.18, -8.55, 30.5], [-2.81, -3.4, 45.17], [-8.86, -5.46, 43.63], [-7.62, -7.52, 41.68], [-2.76, -7.52, 39.81], [-8.8, -5.46, 38.25], [-7.59, -7.51, 35.46], [-2.7, -3.39, 33.68], [-6.44, -5.46, 45.17], [-5.22, -7.51, 43.63], [-3.99, -9.57, 41.68], [-6.39, -9.58, 39.81], [-5.17, -7.52, 38.25], [-3.92, -9.57, 35.42], [-6.34, -5.46, 33.68], [-6.44, -9.57, 45.17], [-1.58, -1.34, 43.63], [-7.62, -3.4, 41.68], [-2.76, -3.41, 39.81], [-1.53, -1.35, 38.25], [-7.57, -3.39, 35.48], [-6.35, -9.57, 33.67], [-2.81, -7.51, 45.17], [-8.86, -9.57, 43.63], [-3.99, -1.35, 41.68], [-6.39, -1.35, 39.81], [-8.8, -9.58, 38.25], [-3.96, -1.34, 35.46], [-2.7, -7.48, 33.63], [-6.44, -1.34, 45.17], [-5.22, -3.4, 43.63], [-3.99, -5.46, 41.68], [-6.39, -5.46, 39.81], [-5.16, -3.41, 38.25], [-3.94, -5.46, 35.48], [-6.34, -1.37, 33.63]], "relaxed_positions_A": [[-6.36, -0.09, 6.67], [-6.37, -3.16, 6.68], [-4.55, -4.2, 8.25], [-4.55, -1.62, 9.16], [-6.37, -4.2, 10.11], [-6.36, -1.63, 11.02], [-4.55, -2.67, 12.58], [-4.55, -0.61, 12.6], [-6.36, -4.06, 15.62], [-6.36, -1.99, 15.64], [-4.55, -3.03, 17.2], [-4.55, -0.46, 18.1], [-6.36, -3.04, 19.07], [-6.36, -0.46, 19.97], [-4.55, -1.5, 21.53], [-4.55, -4.58, 21.55], [-6.36, -2.89, 24.57], [-6.36, -0.83, 24.59], [-4.55, -1.87, 26.15], [-4.55, -4.44, 27.05], [-6.36, -1.87, 28.03], [-6.36, -4.45, 28.92], [-4.54, -0.33, 30.49], [-4.55, -3.41, 30.5], [-2.73, -0.09, 6.67], [-2.73, -3.16, 6.68], [-8.18, -4.2, 8.25], [-0.91, -1.62, 9.16], [-2.73, -4.2, 10.11], [-2.73, -1.63, 11.02], [-8.18, -2.67, 12.58], [-0.91, -0.61, 12.6], [-2.73, -4.06, 15.62], [-2.73, -1.99, 15.64], [-8.18, -3.03, 17.2], [-0.91, -0.46, 18.1], [-2.73, -3.04, 19.07], [-2.73, -0.46, 19.97], [-0.91, -1.5, 21.53], [-8.18, -4.58, 21.55], [-2.73, -2.89, 24.57], [-2.73, -0.83, 24.59], [-0.91, -1.87, 26.15], [-8.18, -4.44, 27.05], [-2.73, -1.87, 28.02], [-2.73, -4.44, 28.92], [-0.92, -0.33, 30.49], [-8.17, -3.4, 30.49], [-6.36, -5.23, 6.67], [-6.37, -8.31, 6.68], [-4.55, -9.34, 8.25], [-4.55, -6.77, 9.16], [-6.37, -9.34, 10.11], [-6.36, -6.77, 11.02], [-4.55, -7.81, 12.58], [-4.55, -5.75, 12.6], [-6.36, -9.2, 15.62], [-6.36, -7.14, 15.64], [-4.55, -8.18, 17.2], [-4.55, -5.6, 18.1], [-6.36, -8.18, 19.07], [-6.36, -5.61, 19.97], [-4.55, -6.65, 21.53], [-4.55, -9.73, 21.55], [-6.36, -8.03, 24.57], [-6.36, -5.97, 24.59], [-4.55, -7.01, 26.15], [-4.54, -9.58, 27.05], [-6.36, -7.01, 28.02], [-6.36, -9.58, 28.91], [-4.54, -5.48, 30.49], [-4.55, -8.55, 30.5], [-2.73, -5.23, 6.67], [-10.01, -8.31, 6.68], [-8.18, -9.34, 8.25], [-8.18, -6.77, 9.16], [-10.0, -9.34, 10.11], [-2.73, -6.77, 11.02], [-8.18, -7.81, 12.58], [-8.18, -5.75, 12.6], [-10.0, -9.2, 15.62], [-2.73, -7.14, 15.64], [-8.18, -8.18, 17.2], [-8.18, -5.6, 18.1], [-10.0, -8.18, 19.07], [-2.73, -5.61, 19.97], [-8.18, -6.65, 21.53], [-8.18, -9.73, 21.55], [-10.0, -8.03, 24.57], [-2.73, -5.97, 24.59], [-8.18, -7.01, 26.15], [-8.19, -9.58, 27.05], [-2.73, -7.01, 28.03], [-10.0, -9.58, 28.92], [-8.19, -5.48, 30.5], [-8.18, -8.55, 30.49], [-2.8, -3.4, 45.15], [-8.85, -5.46, 43.62], [-7.62, -7.52, 41.66], [-2.75, -7.52, 39.79], [-8.8, -5.46, 38.22], [-7.59, -7.51, 35.47], [-2.7, -3.4, 33.73], [-6.44, -5.46, 45.15], [-5.21, -7.51, 43.62], [-3.98, -9.57, 41.66], [-6.39, -9.58, 39.79], [-5.17, -7.52, 38.21], [-3.91, -9.57, 35.43], [-6.34, -5.45, 33.73], [-6.44, -9.57, 45.15], [-1.58, -1.34, 43.62], [-7.62, -3.4, 41.66], [-2.75, -3.41, 39.79], [-1.53, -1.35, 38.21], [-7.56, -3.38, 35.5], [-6.35, -9.57, 33.72], [-2.8, -7.51, 45.15], [-8.85, -9.57, 43.62], [-3.98, -1.35, 41.66], [-6.39, -1.35, 39.79], [-8.8, -9.58, 38.22], [-3.96, -1.34, 35.48], [-2.7, -7.49, 33.67], [-6.44, -1.34, 45.15], [-5.21, -3.4, 43.62], [-3.98, -5.46, 41.66], [-6.39, -5.46, 39.79], [-5.16, -3.41, 38.22], [-3.93, -5.47, 35.49], [-6.34, -1.37, 33.67]], "largest_force_eV_per_A": 0.032}, "notes_on_the_results": {"warnings": ["The Fermi level has reached r²SCAN's own conduction band, whose carriers hold it back, so the barriers are less sure. The edges are read just behind the relaxed atoms.", "Bi₄Se₃ has few states at its Fermi level, which its faces, strain or doping can therefore move, and it's calculated without spin–orbit coupling."]}, "run_times": ["structure search with the learned potential PET-MAD and D3 (131 atoms): 236 s on 16 vCPUs (AMD EPYC).", "r²SCAN+rVV10 potentials and edges of a bulk crystal in our DFT code (8 atoms): 8 s on 16 vCPUs (AMD EPYC).", "HSE06 band edges of a bulk crystal in our DFT code (8 atoms): 9 s on 16 vCPUs (AMD EPYC).", "r²SCAN+rVV10 relaxation of a slab in our DFT code, 5 runs (35 to 131 atoms): 34 to 325 s each on 16 vCPUs (AMD EPYC, Intel Xeon).", "r²SCAN+rVV10 single point of a slab in our DFT code, 3 runs (96 to 131 atoms): 98 to 472 s each on 60 vCPUs (AMD EPYC, Intel Xeon).", "r²SCAN+rVV10 single point of a slab in our DFT code, 2 runs (35 atoms): 90 to 107 s each on 16 vCPUs (Intel Xeon)."]}